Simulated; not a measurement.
{"material": "amorphous Al₄₈Ta₂₈Si₂₄ oxide", "family": "silicate, aluminate and oxynitride glasses", "design": {"Al": 48, "Mg": 0, "Sr": 0, "La": 0, "Y": 0, "Sc": 0, "Ta": 28, "Ti": 0, "nitrogen": 0}, "nominal_atomic_percent": {"Al": 16.55, "Ta": 9.65, "Si": 8.28, "O": 65.52}, "method": "One small cell of this glass, which a learned potential quenched from the melt. r²SCAN in the DFT code relaxed the atoms without spin, in a cell whose volume the potential had set, and HSE06 was run on the result. A gap lies between a cell's highest filled and lowest empty levels at Γ, so tail and defect states count. The formation energy is from the elements' crystals and O₂ and N₂ molecules, with no correction. The quench is many orders of magnitude faster than any real melt's, and the glass has no hydrogen or pores, so a deposited film may be denser or lighter. This composition may crystallise or unmix when it is really melted.", "check_against_measurements": "None of these values has been checked against measurements.", "atoms_in_the_cell": {"Al": 14, "O": 53, "Si": 6, "Ta": 8}, "shows_crystalline_order": false, "formation_energy_ev_per_atom": -3.008, "r2scan_gap_ev": 3.885, "hse06_gap_ev": 5.038, "relaxation": {"converged": true, "steps": 7, "energy_change_ev": -0.218, "largest_force_left_ev_per_angstrom": 0.039}, "structure_from_the_learned_potential": {"cubic_cell_side_angstrom": 10.427, "positions_angstrom": {"Al": [[3.468, 4.745, 1.703], [8.552, 4.002, 7.309], [8.026, 8.922, 0.518], [6.02, 2.637, 2.382], [1.349, 0.531, 3.947], [2.88, 7.115, 3.72], [5.033, 8.6, 5.673], [9.934, 3.314, 9.545], [2.175, 9.4, 8.576], [5.121, 5.048, 4.277], [4.569, 1.982, 0.316], [7.444, 1.539, 9.588], [0.117, 7.939, 2.335], [10.167, 4.836, 5.008]], "O": [[9.842, 6.408, 5.7], [8.914, 3.636, 5.58], [5.21, 5.611, 5.908], [1.34, 9.774, 10.154], [1.793, 4.401, 1.603], [10.259, 4.331, 8.043], [8.342, 8.35, 9.281], [5.808, 8.883, 9.121], [9.706, 8.967, 1.177], [1.195, 4.267, 5.747], [6.388, 7.788, 6.696], [8.178, 0.736, 4.177], [7.578, 3.202, 2.861], [7.174, 9.5, 2.066], [4.45, 8.478, 1.607], [4.152, 5.979, 0.625], [6.198, 6.108, 3.291], [0.316, 1.819, 4.416], [6.641, 7.499, 0.815], [9.633, 8.265, 3.782], [8.324, 2.922, 8.796], [10.395, 6.352, 1.812], [1.329, 0.052, 2.17], [8.856, 9.07, 6.593], [8.431, 0.293, 0.024], [4.366, 7.983, 4.106], [4.229, 2.288, 9.125], [2.645, 0.506, 7.942], [3.964, 2.36, 6.521], [1.297, 8.287, 7.461], [3.773, 8.01, 6.814], [7.167, 0.542, 8.14], [5.346, 6.27, 8.576], [3.263, 8.435, 9.763], [5.795, 0.985, 3.237], [3.608, 5.51, 3.359], [9.686, 1.657, 2.032], [1.912, 7.084, 5.19], [3.01, 1.07, 4.1], [1.967, 8.032, 2.455], [5.109, 10.377, 5.726], [9.822, 4.159, 0.583], [6.335, 1.936, 0.525], [0.243, 1.759, 9.841], [7.428, 5.301, 7.349], [6.569, 8.942, 4.275], [3.714, 0.556, 0.899], [2.187, 5.818, 7.585], [4.488, 3.273, 1.579], [10.119, 4.283, 3.301], [2.062, 3.171, 8.041], [1.028, 9.654, 5.047], [5.219, 3.268, 4.116]], "Si": [[0.243, 4.793, 1.777], [1.368, 4.416, 7.317], [7.015, 10.319, 3.486], [2.376, 7.227, 6.764], [6.102, 6.152, 7.119], [3.206, 2.008, 7.941]], "Ta": [[4.538, 1.546, 4.933], [9.1, 2.41, 3.704], [10.281, 0.469, 0.708], [10.221, 8.293, 5.549], [4.979, 7.384, 10.064], [2.76, 9.436, 1.094], [5.933, 7.839, 2.707], [7.378, 9.128, 7.931]]}}, "structure_relaxed_by_dft": {"cubic_cell_side_angstrom": 10.427, "positions_angstrom": {"Al": [[3.457, 4.756, 1.677], [8.577, 4.029, 7.309], [8.03, 8.952, 0.528], [6.013, 2.639, 2.399], [1.373, 0.483, 3.978], [2.857, 7.129, 3.709], [5.039, 8.609, 5.647], [9.939, 3.344, 9.55], [2.141, 9.398, 8.587], [5.094, 5.067, 4.253], [4.576, 2.002, 0.292], [7.458, 1.55, 9.597], [0.102, 7.945, 2.345], [10.21, 4.821, 5.005]], "O": [[9.856, 6.381, 5.691], [8.937, 3.611, 5.581], [5.179, 5.584, 5.897], [1.339, 9.795, 10.178], [1.781, 4.403, 1.553], [10.277, 4.348, 8.044], [8.372, 8.439, 9.265], [5.81, 8.828, 9.048], [9.695, 8.978, 1.199], [1.228, 4.236, 5.75], [6.387, 7.772, 6.665], [8.184, 0.724, 4.238], [7.588, 3.121, 2.885], [7.21, 9.483, 2.112], [4.443, 8.469, 1.548], [4.177, 5.959, 0.602], [6.189, 6.152, 3.275], [0.314, 1.749, 4.428], [6.646, 7.55, 0.793], [9.642, 8.272, 3.811], [8.341, 2.925, 8.787], [10.379, 6.33, 1.913], [1.337, 0.058, 2.176], [8.851, 9.037, 6.568], [8.447, 0.324, 0.052], [4.355, 7.995, 4.071], [4.262, 2.279, 9.088], [2.614, 0.505, 7.96], [3.908, 2.338, 6.497], [1.302, 8.273, 7.461], [3.772, 8.012, 6.769], [7.168, 0.532, 8.167], [5.329, 6.255, 8.555], [3.253, 8.456, 9.764], [5.798, 0.98, 3.256], [3.59, 5.525, 3.331], [9.672, 1.664, 2.077], [1.891, 7.071, 5.179], [3.039, 1.051, 4.062], [1.96, 8.031, 2.431], [5.098, 10.394, 5.753], [9.778, 4.185, 0.586], [6.328, 1.916, 0.52], [0.248, 1.799, 9.911], [7.421, 5.297, 7.321], [6.523, 8.957, 4.275], [3.721, 0.57, 0.891], [2.208, 5.823, 7.569], [4.485, 3.274, 1.562], [10.135, 4.219, 3.31], [2.064, 3.181, 8.088], [1.078, 9.603, 5.058], [5.212, 3.287, 4.097]], "Si": [[0.227, 4.773, 1.788], [1.392, 4.424, 7.314], [7.025, 10.335, 3.514], [2.379, 7.228, 6.746], [6.087, 6.151, 7.099], [3.187, 2.006, 7.942]], "Ta": [[4.529, 1.547, 4.931], [9.106, 2.414, 3.802], [10.278, 0.513, 0.76], [10.238, 8.265, 5.561], [4.971, 7.382, 10.037], [2.756, 9.461, 1.092], [5.916, 7.875, 2.688], [7.379, 9.135, 7.913]]}}, "run_times": ["a learned potential's quench at 7 K/ps in LAMMPS, 4 melts to a run, 4 runs (397 to 403 atoms): 3,357 to 3,594 s each on 4 vCPUs (AMD EPYC).", "a learned potential's quench of 6 small cells in LAMMPS (78 atoms): 270 s on 4 vCPUs (AMD EPYC).", "r²SCAN relaxation, 6 runs (78 to 84 atoms): 20 to 110 s each on 16 vCPUs (AMD EPYC).", "r²SCAN single point, 6 runs (78 to 84 atoms): 7 to 10 s each on 16 vCPUs (AMD EPYC).", "HSE06 single point, 6 runs (78 to 84 atoms): 13 to 26 s each on 16 vCPUs (AMD EPYC)."]}